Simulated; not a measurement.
{"formula": "ScAu6Si2", "space_group": "P4/mmm", "property": "Bader charges", "method": {"name": "r²SCAN, with Bader's analysis of the density", "program": "our DFT code", "known_error": "In our tests on over 100 crystals, our DFT code's and VASP's mean charges of an element differed by 0.01 e in the median, and by about 0.3 e at most, in perchlorates, where our DFT code's match a calculation with all the electrons."}, "notes": ["Sites are numbered by element in the order of the structure's list, and are given only where an element's atoms differ by 0.05 e or more.", "A Bader charge is not an oxidation state: in a salt it's usually smaller, and in an alloy it also counts how the atoms share the space.", "Our own script averages the atoms' charges, and gives any maximum of the density on a bond between two like atoms of a non-metal or metalloid to those atoms.", "Electrons between the atoms, as in an electride, count as an atom's unless the density has a maximum there.", "The values leave out spin–orbit coupling."], "structure": {"cell": {"a": 4.181, "c": 9.029}, "sites": [["Sc", "1a", 0, 0, 0], ["Au", "1b", 0, 0, 0.5], ["Au", "1d", 0.5, 0.5, 0.5], ["Au", "4i", 0, 0.5, 0.2658], ["Si", "2h", 0.5, 0.5, 0.1239]], "relaxed_in": "r²SCAN", "starting_structure": "a guess, made by putting other elements into a known structure and scaling its cell"}, "values": {"mean_charges_e": {"Sc": 1.67, "Au": -0.44, "Si": 0.49}, "charges_of_unlike_sites_e": {"Au1": -0.09, "Au2": -0.12, "Au3": -0.61}, "mean_basin_volumes_Å3": {"Sc": 12.2, "Au": 19.7, "Si": 13.8}}, "ground_state": {"method": "r²SCAN", "program": "our DFT code", "energy_above_hull_meV_per_atom": 76, "magnetic_order": "none"}, "run_times": {"this_property": ["Our DFT code, r²SCAN single point with Bader charges (9 atoms, 576 k-points): 34 s on 4 vCPUs (AMD EPYC)."]}}